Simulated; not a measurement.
{"material": "P4/mmm FeNi(100) on F-43m ZnTe(110)", "family": "metals on semiconductors and insulators", "design": {"substrate": "ZnTe", "film": "FeNi", "fit": 1}, "method": "One abrupt interface between two stoichiometric slabs in vacuum, at 0 K, with the film strained to the substrate. Indices are on the axes of each space group's standard setting. Each crystal was relaxed beforehand in r²SCAN+rVV10 in VASP. The learned potential PET-MAD ranked its faces and endings, and with D3 chose the arrangement, and but for magnetic metals and some other magnets set the film's thinning and inner displacements and each slab's far face, which DFT holds as they are. r²SCAN+rVV10 in our DFT code (PAW, 480 eV, dipole correction) relaxed up to 6 Å on each side of the interface, and the same atoms of each slab alone, for up to three pairs of endings. The values are those of the pair with the highest work of separation less the cost of its two cuts, which is the potential's less what the bare slabs gain in DFT. Band edges are those of the unstrained bulk crystals in HSE06, plus any spin–orbit shift from r²SCAN in VASP, lined up by the atoms' potentials in each slab's middle, and followed to the interface along any field there.", "check_against_measurements": {"summary": "The barriers were compared with published measurements on 249 pairs, whatever face was measured and with a pair's two barriers related by its measured gap, and were 0.45 eV off for electrons and 0.53 for holes (root mean square), with the largest misses on wide gaps. Their differences between two substrates under one metal beat predicting none, though for electrons only narrowly without the gaps of over 5 eV, but those between two metals on one substrate didn't: they were 0.44 eV off against 0.38, though 70% of those measured at 0.2 eV or more had the right sign. The works were compared with those of 62 pairs, mostly from liquid drops on ceramics or glass and then raised by 28% (the median by which the solid metals' calculated surface energies exceed their liquids' measured surface tensions), and were 0.76 J/m² too high on average, most of all on nitrides, SiC and diamond, and their differences were worse than predicting none (1.04 against 0.54 J/m²). The dipole is unchecked. Where two metals' barriers were calculated to differ by 0.65 eV or more, the measured difference was typically a third of that, so a ranking of metals is the calculation's, and may not hold in real contacts. The 25 electron barriers that were calculated at 0.6 eV or less, with 1.5 eV or more for holes, were 0.5 eV too low on average. About a fifth of the library was added after this comparison: most of its magnets, ordered alloys and semimetals, every crystal of over 24 atoms, and those with Pr, Nd or a noble gas. Eleven electron barriers with those metals, seven of them Cr's, were then 0.77 eV off, or 0.43 without Cr on BN, which was 2.2 eV too low. Three more were stopped unfinished.", "properties": {"electron barrier": {"bar": "missed, with an error in a change of substrate of 0.63 eV, against a bar of 0.40 and 1.31 for predicting no change", "least_change_taken_as_resolved": "0.65 eV"}, "hole barrier": {"bar": "missed, with an error in a change of substrate of 0.80 eV, against a bar of 0.40 and 1.71 for predicting no change", "least_change_taken_as_resolved": "0.8 eV"}}, "failed": {"a barrier's change between two metals on one substrate": "an error of 0.44 eV, against a bar of 0.40 and 0.38 for predicting no change", "work of separation": "an error in a change of 1.04 J/m², against a bar of 0.45 and 0.54 for predicting no change"}}, "known_limit": "Against measurements of liquid metals on crystals with a gap, this method's works of separation did worse than predicting no change. They are those of ideal, clean faces, and can be many times the measured ones, above all on diamond, SiC and nitrides. Our DFT code often warns that a k-mesh, which is shifted off Γ, lacks the crystal's symmetry. For 107 bulk crystals with that warning, the HSE06 gaps were within 0.1 eV of VASP's. Its effect on the slabs is untested.", "warnings": ["r²SCAN often makes a magnetic metal's moments too large, as it may FeNi's.", "Nothing tests how far the two crystals would react in time, or whether this interface could be grown. Other faces, endings or oxygen contents can give very different values."], "substrate": {"formula": "ZnTe", "space_group": "F-43m", "lattice_lengths_A": [6.085, 6.085, 6.085], "face": "(110)", "cells_in_the_ending": 1, "outer_planes_before_relaxing": "ZnTe, ZnTe at 2.2 Å", "on_the_relaxed_bare_face": "each element's outermost atom lies at a depth of 0.0 Å for Te and 0.7 Å for Zn", "hse06_gap_eV": 2.03, "r2scan_rvv10_gap_without_spin_orbit_coupling_eV": 1.83, "spin_orbit_coupling_included": true, "bare_ionisation_energy_eV": 5.37, "bare_electron_affinity_eV": 3.34}, "film": {"formula": "FeNi", "space_group": "P4/mmm", "lattice_lengths_A": [2.498, 2.498, 3.536], "face": "(100)", "cells_in_the_ending": 1, "outer_planes_before_relaxing": "Ni, Fe at 1.2 Å, Ni at 2.5 Å", "on_the_relaxed_bare_face": "each element's outermost atom lies at a depth of 0.0 Å for Ni and 1.1 Å for Fe", "note": "The lattice lengths are the unstrained crystal's, and the bare levels the strained film's.", "bare_work_function_eV": 4.48}, "fit": "3 cells of FeNi(100) on 1 of ZnTe(110), with [011] along [1-10], in 26.2 Å² and 48 atoms; the film is strained by −0.5% and −0.6% in the plane and +0.7% along its normal", "values": {"electron_barrier_eV": 1.01, "hole_barrier_eV": 1.02, "work_of_separation_J_per_m2": 2.2, "shortest_distance_across_A": 2.43, "interface_dipole_eV": 0.13}, "standard_errors": {}, "definitions": {"electron_barrier_eV": "The substrate's conduction edge less the Fermi level.", "hole_barrier_eV": "The Fermi level less the substrate's valence edge.", "work_of_separation_J_per_m2": "The energy to part the interface into two relaxed slabs, with the film still strained.", "shortest_distance_across_A": "The shortest distance between an atom of the substrate and one of the film.", "interface_dipole_eV": "How far joining raises the film's levels against the substrate's, from where a common vacuum level puts them."}, "search": ["the learned potential PET-MAD, with D3's dispersion, relaxed 32 placings of 2 pairs of endings, and has a work of separation of 2.42 J/m² for this one", "ZnTe ends, before relaxing and in one cell of its face, in ZnTe, ZnTe at 2.2 Å", "FeNi ends, before relaxing and in one cell of its face, in Ni, Fe at 1.2 Å, Ni at 2.5 Å", "FeNi's (100) is (110) on the fcc-like axes that are often used for it", "the potential has no spin, and was given Cr in place of Fe", "in the search, magnetic FeNi kept its bulk's structure throughout"], "other_endings": ["in the same DFT with FeNi ending in Fe, Ni at 1.2 Å, Fe at 2.5 Å, which ranks 0.52 J/m² behind: electron barrier 1.06 eV, hole barrier 0.98 eV, dipole −0.42 eV and work of separation 1.65 J/m², with a bare work function of 3.98 eV for FeNi and Fe–Zn nearest across (its joined cell's furthest atom, of Zn, moved 0.89 Å)"], "bonding": "shortest distance across 2.43 Å (Ni–Zn, the film's atom first); contacts within 1.17 times their covalent radii and 0.7 Å of both atoms' shortest: Ni–Zn 15.3 per nm² at 2.43–2.61 Å, Fe–Zn 3.8 per nm² at 2.54 Å, Ni–Te 15.3 per nm² at 2.56–2.72 Å, Fe–Te 3.8 per nm² at 2.82 Å", "magnetism": ["bulk FeNi is ferromagnetic, with 2.9 µB on Fe and 0.7 µB on Ni and 3.5 µB for each formula unit, which came lowest from 10 collinear starts in VASP's r²SCAN before it was relaxed, by 135 meV for each magnetic atom; longer and non-collinear orders weren't tried, and the real crystal's may differ", "in our DFT code's spheres, which differ from VASP's, its magnetic atoms nearest the interface have 0.6 µB on Ni, against 0.9 µB on Ni at the bare face; inside the slab they have 2.9 µB on Fe and 0.8 µB on Ni", "with spins started as in the bulk, the joined cell has 54.0 µB, and its parts 55.0"], "moments_of_the_structures_atoms_bohr_magnetons": [-0.0, 0.0, 0.0, -0.0, -0.0, 0.0, 0.0, -0.0, -0.0, 0.0, 0.0, -0.0, -0.0, 0.0, 0.0, -0.0, -0.03, 0.03, 3.19, 0.79, 2.92, 0.77, 2.92, 0.78, 2.93, 0.77, 2.93, 0.57, 3.19, 0.78, 2.92, 0.76, 2.92, 0.77, 2.96, 0.79, 3.05, 0.63, 3.19, 0.78, 2.92, 0.77, 2.93, 0.75, 2.92, 0.8, 3.01, 0.61], "structure": {"cell_A": [[4.303, 0.0, 0.0], [0.0, 6.085, 0.0], [0.0, 0.0, 44.8]], "symbols": "Zn Te Zn Te Zn Te Zn Te Zn Te Zn Te Zn Te Zn Te Zn Te Fe Ni Fe Ni Fe Ni Fe Ni Fe Ni Fe Ni Fe Ni Fe Ni Fe Ni Fe Ni Fe Ni Fe Ni Fe Ni Fe Ni Fe Ni", "substrate_atoms": 18, "positions_from_the_learned_potential_A": [[4.3, 5.62, 7.98], [2.15, 4.4, 7.25], [2.15, 3.06, 9.51], [4.3, 1.53, 9.61], [0.0, 6.07, 11.76], [2.15, 4.55, 11.72], [2.15, 3.04, 13.88], [0.0, 1.52, 13.88], [0.0, 0.0, 16.04], [2.15, 4.56, 16.04], [2.15, 3.04, 18.19], [0.0, 1.52, 18.19], [0.0, 6.08, 20.31], [2.15, 4.57, 20.34], [2.17, 2.98, 22.39], [0.02, 1.49, 22.48], [3.97, 0.66, 24.95], [2.35, 4.38, 24.73], [3.9, 0.51, 37.55], [0.32, 4.57, 36.29], [3.9, 0.51, 35.04], [0.32, 4.57, 33.78], [3.9, 0.51, 32.52], [0.32, 4.57, 31.27], [3.9, 0.51, 30.01], [0.32, 4.57, 28.75], [3.9, 0.51, 27.49], [0.32, 4.57, 26.24], [1.03, 2.54, 37.55], [1.75, 0.51, 36.29], [1.03, 2.54, 35.04], [1.75, 0.51, 33.78], [1.03, 2.54, 32.52], [1.75, 0.51, 31.27], [1.03, 2.54, 30.01], [1.75, 0.51, 28.75], [1.03, 2.54, 27.49], [1.75, 0.51, 26.24], [2.47, 4.57, 37.55], [3.18, 2.54, 36.29], [2.47, 4.57, 35.04], [3.18, 2.54, 33.78], [2.47, 4.57, 32.52], [3.18, 2.54, 31.27], [2.47, 4.57, 30.01], [3.18, 2.54, 28.75], [2.47, 4.57, 27.49], [3.18, 2.54, 26.24]], "relaxed_positions_A": [[4.3, 5.62, 7.98], [2.15, 4.4, 7.25], [2.15, 3.06, 9.51], [4.3, 1.53, 9.61], [0.0, 6.07, 11.76], [2.15, 4.55, 11.72], [2.15, 3.04, 13.88], [0.0, 1.52, 13.88], [0.0, 0.0, 16.04], [2.15, 4.56, 16.04], [2.15, 3.04, 18.19], [0.0, 1.52, 18.19], [0.01, 6.08, 20.33], [2.16, 4.58, 20.32], [2.19, 3.0, 22.4], [0.04, 1.5, 22.49], [3.99, 0.7, 24.97], [2.36, 4.38, 24.73], [3.9, 0.51, 37.58], [0.31, 4.56, 36.32], [3.9, 0.51, 35.06], [0.31, 4.56, 33.8], [3.9, 0.51, 32.55], [0.31, 4.56, 31.29], [3.9, 0.5, 30.05], [0.3, 4.56, 28.77], [3.92, 0.53, 27.51], [0.26, 4.57, 26.23], [1.03, 2.54, 37.58], [1.74, 0.51, 36.32], [1.03, 2.54, 35.06], [1.74, 0.51, 33.8], [1.03, 2.54, 32.55], [1.74, 0.51, 31.29], [1.03, 2.54, 30.03], [1.74, 0.51, 28.78], [1.01, 2.5, 27.43], [1.78, 0.46, 26.27], [2.46, 4.56, 37.58], [3.18, 2.54, 36.32], [2.46, 4.56, 35.06], [3.18, 2.54, 33.8], [2.46, 4.56, 32.55], [3.18, 2.53, 31.29], [2.46, 4.57, 30.06], [3.18, 2.53, 28.79], [2.44, 4.56, 27.55], [3.15, 2.54, 26.32]], "largest_force_eV_per_A": 0.038}, "run_times": ["structure search with the learned potential PET-MAD and D3 (48 atoms): 92 s on 16 vCPUs (AMD EPYC).", "r²SCAN+rVV10 potentials and edges of a bulk crystal in our DFT code (2 atoms): 4 s on 16 vCPUs (AMD EPYC).", "HSE06 band edges of a bulk crystal in our DFT code (2 atoms): 26 s on 16 vCPUs (Intel Xeon).", "r²SCAN+rVV10 relaxation of a slab in our DFT code, 5 runs (18 to 48 atoms): 27 to 496 s each on 16 vCPUs (AMD EPYC, Intel Xeon).", "r²SCAN+rVV10 single point of a slab in our DFT code, 5 runs (18 to 48 atoms): 27 to 462 s each on 16 vCPUs (AMD EPYC, Intel Xeon)."]}